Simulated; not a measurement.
{"property": "nucleation of a metal on a surface: a small cluster, flat against heaped", "metal": "Ta", "atoms": 2, "substrate": "bare monoclinic HfO₂(-111)", "series": ["Ta clusters on bare monoclinic HfO₂(-111), by the number of atoms", "Clusters of 2 atoms on bare monoclinic HfO₂(-111), by the metal", "Clusters of 2 Ta atoms, by the substrate"], "slab": "The slab was cut from the bulk crystal, with 3 trilayers, of which the lowest is held. Its back is bare and relaxed. Its cell has 108 atoms.", "method": "Plane-wave PAW DFT, with a dipole correction, a 2×2 k-mesh and 0.03 eV of Gaussian smearing, from which the energies are extrapolated to none. r²SCAN+rVV10 (cutoff 570 eV) chose the structures. PBEsol (510 eV) and rev-vdW-DF2 (510 eV) relaxed those again wherever they give a value, with no wider search. All are on r²SCAN+rVV10's lattice. HSE06+D3(BJ) (510 eV) gives single points on r²SCAN+rVV10's structures. In the DFT code each final energy had a search for lower electronic states with collinear spins, which doesn't try every magnetic order. There is no spin–orbit, zero-point or thermal term, and no vibrations were calculated. The free atom is in each method's lowest state, which needn't be the real atom's.", "search": "The learned potentials PET-MAD-S v1.6.0 and PET-OMat-S v1.0.0 (with D3) and a third one relaxed 350 random, grown and altered starts, and any that split or came within 4.3 Å of its periodic image was dropped. r²SCAN+rVV10 at 450 eV on a 1×1 k-mesh shifted off Γ began to relax 19 of their low structures, and went on with 10, of which 4 had the full settings. A potential also chose some of the relaxations' steps, but every structure here ends on DFT's own forces (at most 0.06 eV/Å, or 0.08 in the other relaxed methods).", "definitions": "A cluster is heaped if an atom sits on top of others, or stands over 1.2 Å above one and clearly further from the slab, so an upright one counts. Any other is called flat, and can be tilted, puckered or even three-dimensional. Either may be a saddle. One under which a bond of the slab has parted counts apart, as reacted. Reactions, alloying and defects weren't searched for. But for their difference, the energies are of the lower of flat and heaped, and a positive binding is a gain.", "known_errors": "This method missed our own marks against measurements. In r²SCAN+rVV10, dimers' binding on metals had a median error of 47% (0.09 eV; always guessing the measured median gives 34%), too strong in 6 of 14, with the right sign in 10 of 11 changes over 0.1 eV. Lone atoms' binding, nearly all on metals, had a median error of 26% (0.53 eV; always guessing the measured median gives 15%), too strong in 21 of 26, with the right sign in 48 of 62 changes over 0.1 eV. Whether the flat cluster of six is the lower gave the observed wetting in 50 of 59 pairs, and wrongly said 'wets' in 9 and 'does not wet' in 0, while guessing that metals alone are wetted gets 50. No nitride, silica or passivated face was among these. A search of twice the effort from another seed, on 25 random pairs of this sort, ended over 0.1 eV lower for 8 of 129 structures and as much higher for 1 (by at most 1.2 eV, or 11% of that one's binding against free atoms). It found 6 forms that the first hadn't, and missed 3. With a denser mesh (and a metal one layer thicker) or a wider sheet, the binding per atom of 12 clusters of four against free atoms moved by at most 0.09 eV (2%). Heaped less flat moved by at most 0.11 eV (10% of its mean size), but for one case whose new search missed the lowest heap, by 2.0 eV.", "doubts": ["Some of these results are doubtful; see the notes after them."], "energies_eV": {"heaped less flat, for the whole cluster (positive if flat is lower)": {"r²SCAN+rVV10": 2.79, "HSE06+D3(BJ)": 2.77}, "binding per atom, against lone adatoms": {"r²SCAN+rVV10": 1.26, "PBEsol": 1.35, "rev-vdW-DF2": 1.29, "HSE06+D3(BJ)": 1.28}, "binding of the last atom, against a lone adatom": {"r²SCAN+rVV10": 2.52, "PBEsol": 2.7, "rev-vdW-DF2": 2.57, "HSE06+D3(BJ)": 2.55}, "energy per atom over the bulk metal": {"r²SCAN+rVV10": 3.48, "PBEsol": 3.6, "rev-vdW-DF2": 3.44}, "binding per atom, against free atoms": {"r²SCAN+rVV10": 4.83, "PBEsol": 5.33, "rev-vdW-DF2": 4.81, "HSE06+D3(BJ)": 4.65}}, "agreement_on_the_sign": {"heaped less flat, for the whole cluster (positive if flat is lower)": "all 2 methods agree", "binding per atom, against lone adatoms": "all 4 methods agree"}, "changes_of_form": ["In PBEsol the heaped cluster reacted with the surface.", "In rev-vdW-DF2 the heaped cluster reacted with the surface.", "Of the heaped structures that r²SCAN+rVV10 followed, 6 became flat. So the one that is given may be barely stable, or a saddle."], "reacted_over_the_lowest_intact_in_r²SCAN+rVV10_eV": -0.41, "structures_in_r²SCAN+rVV10": {"surface_cell_ang": [[11.87, 0.0], [-4.94, 11.03]], "flat": {"shape": "a line", "raised_atoms": 0, "distances_between_neighbours_ang": [2.42], "each_atom's_nearest_in_the_slab_ang": ["O 2.04", "O 2.03, O 2.06"], "heights_over_the_clean_slab's_highest_atom_but_H_ang": [1.06, 1.0], "largest_move_of_a_slab_atom_but_H_ang": 0.46, "bader_charge_e": 0.73, "atoms'_Hirshfeld_moments_muB": [0.5, -0.9], "moment_of_the_cell_muB": 0.0, "highest_filled_and_lowest_empty_level_on_the_mesh_from_the_vacuum_eV": [-3.77, -2.82], "binding_within_the_cluster_lifted_off_and_frozen_eV": 3.68, "binding_of_that_frozen_cluster_to_the_slab_eV": 5.98, "distance_to_its_periodic_image_ang": 10.6, "atoms_from_its_middle_ang": ["Ta 0.65 1.02 0.03", "Ta -0.65 -1.02 -0.03"], "nearest_slab_atoms_ang": ["O -2.42 -1.37 -0.98", "O 1.27 1.09 -1.91", "O 0.19 -2.44 -1.26", "Hf -0.95 1.50 -2.30", "O -0.52 -0.51 -3.01", "Hf 1.57 -0.96 -2.12", "Hf -1.50 -2.42 -2.66", "Hf 2.14 3.09 -1.91", "O 3.67 2.17 -1.00"]}, "heaped": {"shape": "a line", "raised_atoms": 1, "distances_between_neighbours_ang": [2.34], "each_atom's_nearest_in_the_slab_ang": ["O 3.50", "O 2.19, O 2.38"], "heights_over_the_clean_slab's_highest_atom_but_H_ang": [2.49, 0.61], "largest_move_of_a_slab_atom_but_H_ang": 0.32, "bader_charge_e": 0.55, "atoms'_Hirshfeld_moments_muB": [-1.4, 0.8], "moment_of_the_cell_muB": 0.0, "highest_filled_and_lowest_empty_level_on_the_mesh_from_the_vacuum_eV": [-3.99, -2.87], "binding_within_the_cluster_lifted_off_and_frozen_eV": 3.89, "binding_of_that_frozen_cluster_to_the_slab_eV": 2.98, "distance_to_its_periodic_image_ang": 10.7, "atoms_from_its_middle_ang": ["Ta 0.68 -0.13 0.94", "Ta -0.68 0.13 -0.94"], "nearest_slab_atoms_ang": ["O -2.53 -0.88 -1.51", "O 0.75 1.65 -2.08", "O -0.66 0.02 -3.46", "O 0.13 -2.03 -2.02", "Hf 1.49 -0.47 -2.62", "Hf -1.13 2.09 -2.96", "Hf -1.64 -1.96 -3.10", "O -3.10 1.47 -2.79"]}, "reacted": {"shape": "a line", "distances_between_neighbours_ang": [2.43], "each_atom's_nearest_in_the_slab_ang": ["O 1.93, O 2.00", "O 1.94"], "heights_over_the_clean_slab's_highest_atom_but_H_ang": [0.92, 1.12], "slab_bonds_parted": {"Hf–O": 1}, "largest_move_of_a_slab_atom_but_H_ang": 1.78, "bader_charge_e": 0.77, "atoms'_Hirshfeld_moments_muB": [0.9, 0.6], "moment_of_the_cell_muB": 2.0, "highest_filled_and_lowest_empty_level_on_the_mesh_from_the_vacuum_eV": [-3.88, -3.01], "distance_to_its_periodic_image_ang": 9.5, "atoms_from_its_middle_ang": ["Ta 1.21 -0.08 -0.10", "Ta -1.21 0.08 0.10"], "nearest_slab_atoms_ang": ["O 1.89 1.49 -0.99", "O -1.83 1.71 -0.75", "O 1.72 -1.15 -1.72", "Hf -0.55 -1.84 -2.01", "Hf -2.92 0.77 -2.33", "Hf 2.88 0.53 -2.63", "Hf 0.04 2.25 -1.79"]}}, "states_in_HSE06+D3(BJ)": {"flat": {"moment_of_the_cell_muB": 0.0, "highest_filled_and_lowest_empty_level_on_the_mesh_from_the_vacuum_eV": [-3.87, -2.49]}, "heaped": {"moment_of_the_cell_muB": 0.0, "highest_filled_and_lowest_empty_level_on_the_mesh_from_the_vacuum_eV": [-4.07, -2.5]}, "clean slab": {"band_edges_from_the_vacuum_on_a_2x2_mesh_through_Gamma_eV": [-7.52, -1.91]}, "D3's_part_of_heaped_less_flat_which_can_jump_with_coordination_eV": 0.08}, "lone_adatom": {"binding_against_the_free_atom_eV": {"r²SCAN+rVV10": 3.57, "PBEsol": 3.98, "rev-vdW-DF2": 3.53, "HSE06+D3(BJ)": 3.37}, "in_r²SCAN+rVV10": {"each_atom's_nearest_in_the_slab_ang": ["O 1.93, O 2.16"], "heights_over_the_clean_slab's_highest_atom_but_H_ang": [0.68], "largest_move_of_a_slab_atom_but_H_ang": 0.35, "bader_charge_e": 0.54, "atoms'_Hirshfeld_moments_muB": [0.8], "moment_of_the_cell_muB": 1.0, "highest_filled_and_lowest_empty_level_on_the_mesh_from_the_vacuum_eV": [-4.09, -2.88]}}, "free_atom's_unpaired_electrons": {"r²SCAN+rVV10": 3.0, "PBEsol": 3.0, "rev-vdW-DF2": 3.0, "HSE06+D3(BJ)": 3.0}, "bulk_metal_cohesive_energy_eV": {"r²SCAN+rVV10": 8.3, "PBEsol": 8.93, "rev-vdW-DF2": 8.26}, "clean_slab_in_r²SCAN+rVV10": {"band_edges_from_the_vacuum_on_a_2x2_mesh_through_Gamma_eV": [-6.84, -2.35]}, "notes_on_the_results": {"doubts": ["With 1 and 2 Ta a reacted structure lies lower in r²SCAN+rVV10, so the intact ones that the energies use are only metastable."]}, "run_times": ["relaxations with a learned potential, and not DFT, 6 runs (109 to 110 atoms): 1 to 13 s each on one shared H100.", "search for a cluster's structures on the learned potential PET-MAD-S v1.6.0, 2 runs (109 to 110 atoms): 656 to 703 s each on 8 vCPUs (AMD EPYC).", "search for a cluster's structures on the learned potential PET-OMat-S v1.0.0, 2 runs (109 to 110 atoms): 257 to 502 s each on 8 vCPUs (AMD EPYC).", "r²SCAN+rVV10 points of a first look at a cluster, in the DFT code, 18 runs (109 to 110 atoms): 245 to 1,552 s each on 8 vCPUs (AMD EPYC, Intel Xeon).", "r²SCAN+rVV10 points of a first look at a cluster (first steps chosen on PET-MAD-S v1.6.0, corrected to them), in the DFT code, 6 runs (109 to 110 atoms): 478 to 2,624 s each on 8 vCPUs (AMD EPYC, Intel Xeon).", "r²SCAN+rVV10 points of a first look at a cluster (first steps chosen on PET-OMat-S v1.0.0, corrected to them), in the DFT code, 6 runs (109 to 110 atoms): 464 to 1,569 s each on 8 vCPUs (AMD EPYC, Intel Xeon).", "r²SCAN+rVV10 points that relax a cluster (first steps chosen on PET-OMat-S v1.0.0, corrected to them), in the DFT code, 3 runs (110 atoms): 490 to 736 s each on 8 vCPUs (AMD EPYC, Intel Xeon).", "r²SCAN+rVV10 points that relax a cluster (first steps chosen on PET-MAD-S v1.6.0, corrected to them), in the DFT code, 3 runs (110 atoms): 2,647 to 5,307 s each on 8 vCPUs (AMD EPYC, AMD EPYC 9755, Intel Xeon).", "r²SCAN+rVV10 points that relax a cluster, in the DFT code, 6 runs (109 to 110 atoms): 113 to 4,458 s each on 8 vCPUs (AMD EPYC, AMD EPYC 9755, Intel Xeon).", "r²SCAN+rVV10 points that relax a cluster, with the search for lower states (first steps chosen on PET-OMat-S v1.0.0, corrected to them), in the DFT code (110 atoms): 3,960 s on 16 vCPUs (Intel Xeon).", "r²SCAN+rVV10 points that relax a cluster, with the search for lower states, in the DFT code, 6 runs (109 to 110 atoms): 1,506 to 6,077 s each on 16 vCPUs (AMD EPYC, Intel Xeon, Intel Xeon 6975P-C).", "r²SCAN+rVV10 points that relax a cluster, with the search for lower states (first steps chosen on PET-MAD-S v1.6.0, corrected to them), in the DFT code (110 atoms): 2,036 s on 16 vCPUs (Intel Xeon 6975P-C).", "PBEsol points that relax a cluster, with the search for lower states (first steps chosen on PET-OMat-S v1.0.0, corrected to them), in the DFT code (110 atoms): 2,454 s on 16 vCPUs (Intel Xeon).", "rev-vdW-DF2 points that relax a cluster, with the search for lower states (first steps chosen on PET-OMat-S v1.0.0, corrected to them), in the DFT code (110 atoms): 1,947 s on 16 vCPUs (Intel Xeon).", "HSE06+D3(BJ) single point, with no result as it ran out of memory, 2 runs: 5,311 to 13,928 s each on 32 vCPUs (AMD EPYC 9755).", "HSE06+D3(BJ) single point of a cluster on its slab, with the search for lower states, in the DFT code, 2 runs (110 atoms): 121 to 393 s each on one H100.", "r²SCAN+rVV10 single points of a cluster lifted off its slab, with the search for lower states, in the DFT code, 2 runs (2 atoms): 119 to 336 s each on 8 vCPUs (AMD EPYC 9755, Intel Xeon).", "PBEsol points that relax a cluster, with the search for lower states (first steps chosen on PET-MAD-S v1.6.0, corrected to them), in the DFT code (110 atoms): 3,183 s on 16 vCPUs (AMD EPYC 9755).", "rev-vdW-DF2 points that relax a cluster, with the search for lower states (first steps chosen on PET-MAD-S v1.6.0, corrected to them), in the DFT code (110 atoms): 2,929 s on 16 vCPUs (Intel Xeon).", "rev-vdW-DF2 points that relax a cluster, with the search for lower states, in the DFT code, 2 runs (109 to 110 atoms): 1,019 to 1,189 s each on 16 vCPUs (Intel Xeon, Intel Xeon 6975P-C).", "r²SCAN+rVV10 relaxation of a clean slab (108 atoms): 353 s on 16 vCPUs (AMD EPYC).", "test of whether clusters break a slab's bonds, on the learned potential PET-MAD-S v1.6.0 (112 atoms): 452 s on 4 vCPUs (AMD EPYC).", "test of whether clusters break a slab's bonds, on the learned potential PET-OMat-S v1.0.0 (112 atoms): 253 s on 4 vCPUs (AMD EPYC).", "drawing of a cluster's random starts, 14 runs (109 to 114 atoms): 2 to 4 s each on 4 vCPUs (AMD EPYC, Intel Xeon).", "PBEsol relaxation of a clean slab, 2 runs (108 atoms): 50 to 159 s each on 16 vCPUs (AMD EPYC).", "PBEsol points that relax a cluster, with the search for lower states, in the DFT code (109 atoms): 1,580 s on 16 vCPUs (Intel Xeon).", "rev-vdW-DF2 relaxation of a clean slab, 2 runs (108 atoms): 60 to 187 s each on 16 vCPUs (AMD EPYC).", "HSE06+D3(BJ) single point of a cluster on its slab, with the search for lower states, in the DFT code (109 atoms): 15,893 s on 32 vCPUs (Intel Xeon).", "r²SCAN+rVV10 single point of a clean slab, with the search for lower states, in the DFT code (108 atoms): 292 s on 16 vCPUs (AMD EPYC).", "r²SCAN+rVV10 states of a free atom in the DFT code (1 atoms): 64 s on 8 vCPUs (AMD EPYC).", "r²SCAN+rVV10 relaxation of a bulk metal in the DFT code (1 atoms): 18 s on 8 vCPUs (AMD EPYC).", "r²SCAN+rVV10 single point of a clean slab, for its band edges, in the DFT code (108 atoms): 10 s on one H200.", "PBEsol single point of a clean slab, with the search for lower states, in the DFT code (108 atoms): 125 s on 16 vCPUs (AMD EPYC).", "PBEsol states of a free atom in the DFT code (1 atoms): 22 s on 8 vCPUs (AMD EPYC).", "PBEsol relaxation of a bulk metal in the DFT code (1 atoms): 12 s on 8 vCPUs (AMD EPYC).", "rev-vdW-DF2 single point of a clean slab, with the search for lower states, in the DFT code (108 atoms): 132 s on 16 vCPUs (AMD EPYC).", "rev-vdW-DF2 states of a free atom in the DFT code (1 atoms): 44 s on 8 vCPUs (AMD EPYC).", "rev-vdW-DF2 relaxation of a bulk metal in the DFT code (1 atoms): 13 s on 8 vCPUs (AMD EPYC).", "HSE06+D3(BJ) single point of a clean slab, with the search for lower states, in the DFT code (108 atoms): 84 s on one H200.", "HSE06+D3(BJ) states of a free atom in the DFT code (1 atoms): 63 s on 8 vCPUs (AMD EPYC).", "HSE06+D3(BJ) single point of a clean slab, for its band edges, in the DFT code (108 atoms): 15 s on one H200."]}